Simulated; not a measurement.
{"formula": "La4Ni2GaGe4", "space_group": "C2/m", "property": "Bader charges", "method": {"name": "r²SCAN, with Bader's analysis of the density", "program": "our DFT code", "known_error": "In our tests on over 100 crystals, our DFT code's and VASP's mean charges of an element differed by 0.01 e in the median, and by about 0.3 e at most, in perchlorates, where our DFT code's match a calculation with all the electrons."}, "notes": ["Sites are numbered by element in the order of the structure's list, and are given only where an element's atoms differ by 0.05 e or more.", "A Bader charge is not an oxidation state: in a salt it's usually smaller, and in an alloy it also counts how the atoms share the space.", "Our own script averages the atoms' charges, and gives any maximum of the density on a bond between two like atoms of a non-metal or metalloid to those atoms.", "Electrons between the atoms, as in an electride, count as an atom's unless the density has a maximum there."], "values": {"mean_charges_e": {"La": 1.38, "Ni": -0.55, "Ga": -0.78, "Ge": -0.91}, "charges_of_unlike_sites_e": {"Ge1": -0.99, "Ge2": -0.84}, "mean_basin_volumes_Å3": {"La": 22.8, "Ni": 16.4, "Ga": 27.4, "Ge": 23.3}}, "structure": {"cell": {"a": 16.245, "b": 4.347, "c": 7.207, "beta": 106.1}, "sites": [["La", "4i", 0.3501, 0, 0.0546], ["La", "4i", 0.4086, 0, 0.6292], ["Ni", "4i", 0.2088, 0, 0.6529], ["Ga", "2a", 0, 0, 0], ["Ge", "4i", 0.0616, 0, 0.6565], ["Ge", "4i", 0.2227, 0, 0.3106]], "relaxed_in": "r²SCAN", "starting_structure": "a guess, made by putting other elements into a structure that a learned potential had relaxed, and scaling its cell"}, "ground_state": {"method": "r²SCAN", "program": "our DFT code", "energy_above_hull_meV_per_atom": 64, "magnetic_order": "none"}, "run_times": {"this_property": ["Our DFT code, r²SCAN single point with Bader charges (11 atoms, 432 k-points): 22 s on 16 vCPUs (AMD EPYC)."]}}